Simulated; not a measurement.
{"formula": "Ag2TiTe3O12", "space_group": "C2/m", "property": "Bader charges", "method": {"name": "r²SCAN, with Bader's analysis of the density", "program": "our DFT code", "known_error": "In our tests on over 100 crystals, our DFT code's and VASP's mean charges of an element differed by 0.01 e in the median, and by about 0.3 e at most, in perchlorates, where our DFT code's match a calculation with all the electrons."}, "notes": ["A Bader charge is not an oxidation state: in a salt it's usually smaller, and in an alloy it also counts how the atoms share the space.", "Our own script averages the atoms' charges, and gives any maximum of the density on a bond between two like atoms of a non-metal or metalloid to those atoms.", "The values leave out spin–orbit coupling.", "The remaining notes are on the crystal's structure and ground state.", "r²SCAN puts Cu's and Ag's filled d levels too high, so such a compound's gap is typically 0.8 to 1.5 eV too narrow, and can close."], "values": {"mean_charges_e": {"Ag": 0.75, "Ti": 2.41, "Te": 3.51, "O": -1.2}, "mean_basin_volumes_Å3": {"Ag": 22.9, "Ti": 6.7, "Te": 8.4, "O": 13.9}}, "structure": {"cell": {"a": 12.376, "b": 7.145, "c": 7.17, "beta": 124.85}, "sites": [["Ag", "4e", 0.25, 0.25, 0], ["Ti", "2c", 0, 0, 0.5], ["Te", "2a", 0, 0, 0], ["Te", "4f", 0.25, 0.25, 0.5], ["O", "4i", 0.0679, 0, 0.8225], ["O", "4i", 0.3215, 0, 0.5659], ["O", "8j", 0.1283, 0.1909, 0.5677], ["O", "8j", 0.1268, 0.1968, 0.1752]], "relaxed_in": "r²SCAN", "starting_structure": "a guess, made by putting other elements into another crystal's structure, and relaxing or resizing it with learned potentials"}, "ground_state": {"method": "r²SCAN", "program": "our DFT code", "energy_above_hull_meV_per_atom": 0, "magnetic_order": "none"}, "notes_on_the_results": {"notes": ["The basins leave out 6% of the cell, where the density is under 0.001 electrons per bohr³."]}, "run_times": {"this_property": ["Our DFT code, r²SCAN single point with Bader charges (18 atoms, 144 k-points): 13 s on 16 vCPUs (AMD EPYC)."]}}